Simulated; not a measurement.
{"property": "binding of a point defect to a dislocation", "host": "Ir", "host_structure": "fcc", "dislocation": "1/2⟨110⟩ 60° dislocation", "burgers_vector": "1/2⟨110⟩, 2.71 Å long", "line": "⟨110⟩", "glide_plane": "{111}", "defect": "Ge in place of Ir", "series": ["Substitutes for Ir, and its vacancy, at the 1/2⟨110⟩ 60° dislocation in Ir, by defect", "Ge in place of Ir at the dislocations of Ir, by dislocation", "Substitutional Ge at the 1/2⟨110⟩ 60° dislocation in fcc elements, by host"], "definition": "The defect's energy in the perfect crystal less that at its best place found at the core, each over the same cell without it, so that a positive value means attraction. The defect is defined by the atoms added and removed, and may take any shape.", "cell": "A periodic cell of 630 atoms, 8.1 Å long along the line, has two straight dislocations of opposite sign. Each lies 24 Å from the nearest other, and the cell was strained to cancel its mean normal stresses across the line, which leaves shear stresses of up to 2.5 GPa. Like dislocations repeat every 41 Å on a glide plane, which makes a split or spread core narrower than a lone one. One dislocation takes the defect.", "method": "Plane-wave PAW DFT in our DFT code, at 0 K, with no vibrations or spin–orbit coupling. Every run has a cutoff of 330 eV (the middle of its fade, and below the program's default for many elements), with our DFT code's larger frozen core for Ir, and Gaussian smearing of 0.25 eV. PBEsol relaxed the structures, at its own lattice. The values in r²SCAN and RPBE are single points on those, scaled to each one's own volume. Each supercell's energy follows our DFT code's search for lower electronic states, magnetic ones included. The reference is a perfect supercell of 243 atoms with the same length along the line. Forces are under 0.02 eV/Å, with the atoms over 11 Å across the line from the defect held, on a 1×1×2 k-mesh that is shifted by a quarter step. Half-shifted meshes of 2×2×8 and 3×3×8 in the two cells, run from the same moments with no new search, change PBEsol's binding by +0.01 eV, which is added to each method's value. They also decide between places within 0.08 eV.", "search": "At the core the learned potential PET-MAD made 42 relaxations, from unlike sites and from random leaps. DFT relaxed 5 structures: the lowest of those and some sites picked for their strain or bonding. The perfect crystal was searched likewise, with 1 in DFT.", "known_errors": "This kind of calculation narrowly missed its check against measurements. r²SCAN gave 9 of 13 bindings within a factor of 1.5 (median error 18%), while H in Al, N in Fe, O in Ta and Ag in Al were 36 to 70% too weak. Differences between like cases had 13 of 16 signs right, but a median error of 53%, where 50% was allowed. That covers only the hosts Al, Fe, Ni, Cu, Ag, Ta and W. In a test with embedded-atom potentials, this cell bound a vacancy 15% more strongly in Al and 26% more strongly in Cu than a cell over twice as wide. In 5 DFT repeats, a line at least half as long again changed the binding by 0.015 eV (3%) on average. In 11 random cases, a search twice as wide and from another seed changed none by over 0.03 eV (3%). On nine bindings in Al, Cu, Mo and W, eight of them in smaller cells, r²SCAN in VASP differed by 0.012 eV (2%) on average, and by at most 0.035 eV (9%). On 27 in Al, Nb and Ta it differed by 0.029 eV (4%) on average, and most for Fe, whose moments differed too: by 0.12 eV (14%) in Ta, and by 0.23 eV in Nb, where our DFT code found no binding. In 58 tests of r²SCAN, PBEsol and RPBE on small cells, these settings gave forces within 0.5% of those at 600 eV with the default cores.", "binding_energy_eV": {"PBEsol": 0.73, "r²SCAN": 0.72, "RPBE": 0.71}, "agreement": "All find attraction. They span 0.02 eV, or 3% of their mean size.", "by_place": {"about": "PBEsol's binding at each unlike place that it relaxed, on the relaxations' mesh, plus the finer meshes' change of the best place's binding. So the other rows can be 0.1 eV off.", "columns": ["x from the core's middle (Å)", "y", "the clean site's volume (% over the crystal's)", "nearest atoms", "binding (eV)"], "rows": [[-3.2, 1.4, 8.2, "12 Ir at 2.55–3.16 Å", 0.73], [5.5, -0.8, -0.7, "11 Ir at 2.47–2.82 Å", 0.67], [-3.5, -0.9, -2.1, "11 Ir at 2.53–2.87 Å", 0.63], [-2.7, -3.2, -3.2, "12 Ir at 2.58–2.80 Å", 0.16], [0.2, -12.1, -0.2, "12 Ir at 2.70–2.74 Å", 0.06, "between the dislocations"]]}, "structures_in_PBEsol": {"about": "Of the main states. Atoms are given in Å from the guest, with z along the line, and at the core y normal to {111}. The crystal's nearest neighbours are 2.71 Å apart. A Löwdin charge depends on its basis, and suits only a comparison of the two places.", "clean_core": {"atoms_unlike_the_crystal's_by_common_neighbour_analysis_in_2.71_ang_of_line": {"hcp": 7, "other": 3}}, "at_the_core": {"ang_from_the_core's_middle": 3.5, "side": "away from the extra half-plane (stretched)", "clean_site's_Voronoi_volume_percent_over_the_crystal's": 8.2, "nearest_atoms": "12 Ir at 2.55–3.16 Å", "ang_off_its_site": 0.14, "host_atoms_that_moved_over_0.3_bonds": 0, "Lowdin_charge_e": -0.39, "moment_added_to_the_cell_muB": 0.0, "atoms": ["Ge 0.00 0.00 0.00", "Ir -0.26 -2.24 1.18", "Ir 1.53 2.08 0.13", "Ir -1.01 2.08 -1.24", "Ir -0.10 -0.08 -2.65", "Ir -0.08 -0.04 2.73", "Ir -1.04 2.10 1.46", "Ir 2.49 -0.08 -1.36", "Ir -0.27 -2.41 -1.50", "Ir 2.53 -0.08 1.38", "Ir 1.98 -2.35 -0.16", "Ir -2.84 -0.02 1.34", "Ir -2.84 -0.02 -1.39", "Ir -2.49 -2.28 -0.11", "Ir 1.49 2.07 -2.57", "Ir 1.51 2.08 2.83", "Ir 1.96 -2.34 2.55"]}, "in_the_perfect_crystal": {"nearest_atoms": "12 Ir at 2.69–2.72 Å", "ang_off_its_site": 0.0, "host_atoms_that_moved_over_0.3_bonds": 0, "Lowdin_charge_e": -0.37, "moment_added_to_the_cell_muB": 0.0, "atoms": ["Ge 0.00 0.00 0.00", "Ir 0.00 0.00 -2.69", "Ir 0.00 0.00 2.69", "Ir 1.57 2.22 0.00", "Ir -1.57 -2.22 0.00", "Ir -0.79 2.22 1.36", "Ir 0.79 -2.22 -1.36", "Ir 2.36 0.00 1.36", "Ir 0.79 -2.22 1.36", "Ir -0.78 2.22 -1.36", "Ir -2.36 0.00 -1.36", "Ir -2.36 0.00 1.35", "Ir 2.36 0.00 -1.36", "Ir 1.56 2.20 2.70", "Ir -1.56 -2.20 -2.70", "Ir -1.56 -2.21 2.71", "Ir 1.56 2.20 -2.71", "Ir -3.12 2.21 0.00", "Ir 3.12 -2.21 0.00"]}}, "run_times": ["PBEsol relaxation of the host alone in the dipole's cell, with a search for lower electronic states, in our DFT code (630 atoms): 256 s on one H200.", "a search of a defect's sites and shapes, with the learned potential PET-MAD, 2 runs (243 to 630 atoms): 77 to 196 s each on 16 vCPUs (AMD EPYC, Intel Xeon).", "PBEsol relaxation of the defect in the dipole's cell, with a search for lower electronic states, in our DFT code, 4 runs (630 atoms): 218 to 224 s each on one H100.", "PBEsol relaxation of the defect in the dipole's cell, with a search for lower electronic states, in our DFT code (630 atoms): 211 s on one H200.", "PBEsol single point of the host alone in the dipole's cell, on a finer mesh, in our DFT code, 2 runs (630 atoms): 245 to 369 s each on one H200.", "PBEsol single point of the defect in the dipole's cell, on a finer mesh, in our DFT code (630 atoms): 377 s on one H200.", "PBEsol single point of the defect in the dipole's cell, on a finer mesh, in our DFT code, which lacked memory, which ended unfinished: 724 s on 32 vCPUs (AMD EPYC).", "PBEsol single point of the defect in the dipole's cell, on a finer mesh, in our DFT code, 2 runs (630 atoms): 485 to 501 s each on one H100.", "r²SCAN single point of the defect in the dipole's cell, with a search for lower electronic states, in our DFT code (630 atoms): 288 s on one H200.", "r²SCAN single point of the host alone in the dipole's cell, with a search for lower electronic states, in our DFT code (630 atoms): 294 s on one H200.", "RPBE single point of the defect in the dipole's cell, with a search for lower electronic states, in our DFT code (630 atoms): 179 s on one H200.", "RPBE single point of the host alone in the dipole's cell, with a search for lower electronic states, in our DFT code (630 atoms): 198 s on one H200.", "PBEsol relaxation of the host alone in the perfect supercell, with a search for lower electronic states, in our DFT code (243 atoms): 751 s on 16 vCPUs (AMD EPYC).", "PBEsol relaxation of the defect in the perfect supercell, with a search for lower electronic states, in our DFT code (243 atoms): 639 s on 16 vCPUs (AMD EPYC).", "PBEsol single point of the host alone in the perfect supercell, on a finer mesh, in our DFT code (243 atoms): 41 s on one H200.", "PBEsol single point of the defect in the perfect supercell, on a finer mesh, in our DFT code (243 atoms): 40 s on one H200.", "r²SCAN single point of the defect in the perfect supercell, with a search for lower electronic states, in our DFT code (243 atoms): 1,400 s on 16 vCPUs (AMD EPYC).", "r²SCAN single point of the host alone in the perfect supercell, with a search for lower electronic states, in our DFT code (243 atoms): 1,219 s on 16 vCPUs (AMD EPYC).", "RPBE single point of the defect in the perfect supercell, with a search for lower electronic states, in our DFT code (243 atoms): 701 s on 16 vCPUs (AMD EPYC).", "RPBE single point of the host alone in the perfect supercell, with a search for lower electronic states, in our DFT code (243 atoms): 890 s on 16 vCPUs (AMD EPYC)."]}